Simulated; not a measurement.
{"formula": "YTh3O8", "space_group": "C2/m", "property": "effective masses", "method": {"name": "r²SCAN without spin–orbit coupling or phonons, as the bare bands' conductivity masses, averaged over each edge's carriers at 300 K", "program": "The DFT code and BoltzTraP2 26.3.1"}, "notes": ["A carrier's mass is the harmonic mean over directions.", "The distance to the next band is the least at one k-point, among the states within 0.1 eV of the edge.", "A density-of-states mass is that of one band with both spins which would hold as many carriers.", "The moments are held in their order, which a real crystal may have lost at 300 K. Another order, even of nearly the same energy, can halve or double a heavy mass.", "Values are capped at 50 mₑ. A heavier mass is only rough, and the interpolation's noise can make it far too light.", "In reality an actinide's 5f bands are much changed by spin–orbit coupling and by correlation, which are left out, so the figures for any edge that is made of them are only a rough guide.", "Coordinates of k are in the reciprocal axes of the conventional cell.", "The remaining notes are on the crystal's structure and ground state.", "Where the moments lie on non-metals, the gap in r²SCAN can be far narrower than a hybrid functional's.", "r²SCAN can choose the wrong magnetic order, or give one to a crystal that really has none."], "caution": "Some of these results are doubtful; see the notes after them.", "values": {"electron_mass_mₑ": 3.1, "electron_masses_by_direction_mₑ": {"along a": 1.5, "along b": 3.7, "normal to the ab plane": "over 50"}, "electron_density_of_states_mass_mₑ": 3.4, "effective_density_of_conduction_states_at_300_K_per_cm3": 1.6e+20, "conduction_bottom_at": "zone-boundary point k = (0.5, 0.5, 0)", "distance_to_the_next_conduction_band_of_its_spin_eV": 4.08, "distance_to_the_conduction_bottom_of_the_other_spin_eV": 4.05, "hole_mass_mₑ": 3.0, "hole_masses_by_direction_mₑ": {"along b": 2.1, "at 5° from the normal to the bc plane": 3.2, "at 5° from c": 4.6}, "hole_density_of_states_mass_mₑ": 3.6, "effective_density_of_valence_states_at_300_K_per_cm3": 1.7e+20, "valence_top_at": "near k = (0.83, 0.24, −0.23)", "distance_to_the_next_valence_band_of_its_spin_eV": 0.12, "distance_to_the_valence_top_of_the_other_spin_eV": 0.17}, "structure": {"cell": {"a": 6.756, "b": 3.993, "c": 13.01, "beta": 101.85}, "sites": [["Y", "2a", 0, 0, 0], ["Th", "2d", 0, 0.5, 0.5], ["Th", "4i", 0.2702, 0, 0.7549], ["O", "4i", 0.0394, 0, 0.1818], ["O", "4i", 0.1917, 0, 0.564], ["O", "4i", 0.3344, 0, 0.9466], ["O", "4i", 0.4219, 0, 0.3093]], "relaxed_in": "r²SCAN", "starting_structure": "a guess, made by putting other elements into another crystal's structure, and relaxing or resizing it with learned potentials"}, "ground_state": {"method": "r²SCAN", "program": "dft", "energy_above_hull_meV_per_atom": 74, "magnetic_order": "ferromagnetic", "kind_of_order_is_decided_in_this_method": false}, "notes_on_the_results": {"notes": ["Electrons, whose edge lies at the zone-boundary point k = (0.5, 0.5, 0): 1.47 mₑ along a, 3.71 along b and 400 normal to the ab plane, with a harmonic mean of 3.14. Their density-of-states mass, that of one band with both spins which would hold as many carriers as all their valleys do, is 3.40 mₑ. At the edge's own wavevector, the next band of its spin lies 4.27 eV higher. Among the states within 0.1 eV of the edge, that vertical distance falls to about 4.08 eV. The other spin's edge lies about 4.05 eV higher.", "The gap of these bands, 0.79 eV, is well under HSE06's, 1.88, so their edges may be other states than the real ones, or have other shapes.", "The remaining notes are on the crystal's structure and ground state.", "The crystal's relaxation began in space group R-3m with 12 atoms in the primitive cell, and didn't keep that symmetry.", "The magnetic order is undecided, since an order that lay near or below parallel spins in rougher runs has no final run on this structure."], "on_the_method": {"known_error": "We have no test on magnets or on bands as narrow as its electrons', whose masses depend strongly on the functional, and whose real carriers often hop as small polarons."}}, "run_times": {"this_property": ["r²SCAN single point with band energies, 6 runs (12 atoms, 240 k-points, spin-polarised): from 10 s (bands at 1 k-point) to 51 s (bands at 320 k-points) on 16 vCPUs (Intel Xeon), summing to 3.3 min.", "BoltzTraP2, band interpolation and Boltzmann transport (12 atoms, 10 bands, 594 irreducible k-points): 10 s on 4 vCPUs (AMD EPYC).", "Together these used 54 vCPU-minutes."]}}